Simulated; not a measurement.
{"formula": "LaVSn3", "space_group": "P6_3/mmc", "property": "orbital make-up of the electronic states", "method": {"name": "r²SCAN, with Löwdin's projections of the states", "program": "our DFT code", "known_error": "In our tests on 61 crystals, our DFT code and VASP agreed within 0.05 eV on a centre and 1 point on a share nine times in ten, but another choice of orbitals often changes a share by 10 to 60% of itself, and typically moves a centre by 0.1 eV, or by 0.3 for an early metal's d and 0.7 for a metal's p."}, "notes": ["Our DFT code projects the states on free atoms' orbitals, made orthogonal by Löwdin's method, and our own script averages over energy, so counts and shares are approximate.", "A shell's centre is the mean energy of the middle 80% of its filled states, over all its element's atoms, and its marks are the means around their 10% and 90% points. Its count includes its share of the bonds, so a formally empty shell has one too.", "Energies are from the Fermi level, and states are counted down to −12 eV, or −17 for La 5d, V 3d, Sn 5s and Sn 5p. A shell may have gaps between its marks, so its centre is a mean and needn't be a level. Weight in a distant band can pull a mark far out, and the centre too.", "Densities of states are of both spins, and are converged to about 5%, except beside narrow peaks and in dips. Those at the Fermi level are averaged over about 0.1 eV, so beside a steep edge they take in its tail.", "The rest of the states lies in shells that aren't named, such as most elements' outer s, or in no orbital, as between the atoms. Most metals' empty p shells aren't projected on, so their neighbours' counts and shares take in part of that weight.", "The d shell of La is wide enough to take in part of the neighbours' states, so its weight in the filled states and at the Fermi level can be too high.", "The f shell of La is empty in the free atom, so its count is mixed in from other states, and its weight in the filled states and at the Fermi level depends much on the projection.", "These states are calculated without spin–orbit coupling, which would split Sn 5p.", "The remaining notes are on the crystal's structure and ground state.", "r²SCAN can give a metal moments that are too large, or that the real one lacks, and can choose the wrong order."], "values": {"filled_shells": {"La 5d": {"electrons_per_atom": 2.1, "centre_eV": -2.8, "lower_mark_eV": -7.6, "upper_mark_eV": -0.8}, "La 4f": {"electrons_per_atom": 0.2, "centre_eV": -1.29, "lower_mark_eV": -4.3, "upper_mark_eV": -0.4}, "V 3d": {"electrons_per_atom": 4.0, "centre_eV": -1.44, "lower_mark_eV": -3.6, "upper_mark_eV": -0.4}, "Sn 5s": {"electrons_per_atom": 1.4, "centre_eV": -7.59, "lower_mark_eV": -9.7, "upper_mark_eV": -4.4}, "Sn 5p": {"electrons_per_atom": 2.7, "centre_eV": -2.74, "lower_mark_eV": -6.5, "upper_mark_eV": -0.8}}, "states_at_the_fermi_level_per_eV_per_atom": 0.064, "mean_states_per_eV_per_atom_in_ranges_from_the_fermi_level": {"−1.5 to 0 eV": 0.7, "−0.3 to 0 eV": 0.29, "0 to 0.3 eV": 0.046, "0 to 1.5 eV": 0.81}, "shares_at_the_fermi_level_percent": {"V 3d": 47, "Sn 5p": 32, "La 5d": 12, "La 4f": 5, "Sn 5s": 1, "the rest": 2}, "states_at_the_fermi_level_per_eV_per_atom_of_its_element": {"La 5d": 0.039, "La 4f": 0.016, "V 3d": 0.15, "Sn 5s": 0.001, "Sn 5p": 0.034}}, "structure": {"cell": {"a": 6.883, "c": 6.096}, "sites": [["La", "2c", "1/3", "2/3", 0.25], ["V", "2a", 0, 0, 0], ["Sn", "6h", 0.8085, 0.617, 0.25]], "relaxed_in": "r²SCAN", "starting_structure": "a guess, made by putting other elements into another crystal's structure, and relaxing or resizing it with learned potentials"}, "ground_state": {"method": "r²SCAN", "program": "our DFT code", "energy_above_hull_meV_per_atom": 33, "magnetic_order": "antiferromagnetic"}, "notes_on_the_results": {"notes": ["Within 1.5 eV of the Fermi level the density of states, per eV and atom and averaged over about 0.1 eV, is highest (1.63) at the upper end of that range. Within 1.5 eV of the Fermi level it is lowest (0.042) at +0.10 eV."]}, "run_times": {"this_property": ["Our DFT code, r²SCAN single point with density of states (10 atoms, 6×6×6 k-mesh, 11×11×11 k-mesh for the density of states, spin-polarised): 85 s on 16 vCPUs (Intel Xeon)."]}}